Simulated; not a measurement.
{"formula": "CsCaHfF7", "space_group": "Cmcm", "property": "orbital make-up of the electronic states", "method": {"name": "r²SCAN, with Löwdin's projections of the states", "program": "our DFT code", "known_error": "In our tests on 61 crystals, our DFT code and VASP agreed within 0.05 eV on a centre and 1 point on a share nine times in ten, but another choice of orbitals often changes a share by 10 to 60% of itself, and typically moves a centre by 0.1 eV, or by 0.3 for an early metal's d and 0.7 for a metal's p."}, "notes": ["Our DFT code projects the states on free atoms' orbitals, made orthogonal by Löwdin's method, and our own script averages over energy, so counts and shares are approximate.", "A shell's centre is the mean energy of the middle 80% of its filled states, over all its element's atoms, and its marks are the means around their 10% and 90% points. Its count includes its share of the bonds, so a formally empty shell has one too.", "What a shell has below the lowest energy that is counted, as in the 2s bands of N, O and F, is left out, so its count can be short.", "Energies are from the valence-band top, and states are counted down to −12 eV, or −17 for Cs 5p. A shell may have gaps between its marks, so its centre is a mean and needn't be a level. Weight in a distant band can pull a mark far out, and the centre too.", "The shares of the highest filled and the lowest empty state are means over any states that are degenerate with them. Those within 0.3 eV can differ, since a flatter band nearby can outweigh that state.", "The rest of the states lies in shells that aren't named, such as most elements' outer s, or in no orbital, as between the atoms. At the lowest empty state it is so large that the named shells are a poor description. Most metals' empty p shells aren't projected on, so their neighbours' counts and shares take in part of that weight.", "The empty d shell of Ca is projected on for the shares, and not for the counts.", "The empty d shell of Cs isn't projected on, so the other atoms' shares take in part of that weight.", "The d shell of Ca is wide enough to take in part of the neighbours' states, so its weight in the filled states can be too high.", "These states are calculated without spin–orbit coupling, which would split Cs 5p and Hf 5d.", "The remaining notes are on the crystal's structure and ground state.", "The gap of a halide in r²SCAN is typically 25 to 35% too narrow, by our tests."], "structure": {"cell": {"a": 6.869, "b": 11.378, "c": 8.607}, "sites": [["Cs", "4a", 0, 0, 0], ["Ca", "4c", 0, 0.3102, 0.25], ["Hf", "4c", 0, 0.692, 0.25], ["F", "4c", 0, 0.5121, 0.25], ["F", "8f", 0, 0.3016, 0.5155], ["F", "8g", 0.1752, 0.8429, 0.25], ["F", "8g", 0.2078, 0.1441, 0.25]], "relaxed_in": "r²SCAN", "starting_structure": "a guess, made by putting other elements into another crystal's structure, and relaxing or resizing it with learned potentials"}, "values": {"filled_shells": {"Cs 5p": {"electrons_per_atom": 6.0, "centre_eV": -4.14, "lower_mark_eV": -4.5, "upper_mark_eV": -2.3}, "Hf 5d": {"electrons_per_atom": 1.4, "centre_eV": -2.77, "lower_mark_eV": -3.7, "upper_mark_eV": -2.1}, "F 2p": {"electrons_per_atom": 5.7, "centre_eV": -1.66, "lower_mark_eV": -3.1, "upper_mark_eV": -0.5}}, "shares_within_0.3_eV_of_the_valence_band_top_percent": {"F 2p": 98, "Ca 3d": 1, "the rest": 1}, "shares_within_0.3_eV_of_the_conduction_band_bottom_percent": {"Hf 5d": 77, "F 2p": 13, "Ca 3d": 4, "the rest": 6}, "shares_of_the_highest_filled_state_percent": {"F 2p": 99}, "shares_of_the_lowest_empty_state_percent": {"Hf 5d": 2, "Ca 3d": 2, "the rest": 96}}, "ground_state": {"method": "r²SCAN", "program": "our DFT code", "energy_above_hull_meV_per_atom": 0, "magnetic_order": "none"}, "notes_on_the_results": {"notes": ["The highest energy at which Cs 5p holds most of the states is −3.90 eV, and the next band begins 0.15 eV above that."]}, "run_times": {"this_property": ["Our DFT code, r²SCAN single point with density of states, 2 runs (20 atoms, 75 k-points, 700-point k-mesh for the density of states): 20 to 25 s each on 16 vCPUs (AMD EPYC).", "Of these, the runs added for the analysis of the shells (methods run: r²SCAN) used 6.7 vCPU-minutes.", "Of these, the runs added for the analysis of the band edges (methods run: r²SCAN) used 5.3 vCPU-minutes.", "A calculation may also rest on runs that weren't added for it."]}}